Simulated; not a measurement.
{"series": "Pairs of an interstitial H with a defect on a site of O in α-Al2O3, at the charge +1", "what_changes": "the partner", "about": "These values are gathered from the members' own records, and the series may have further members that aren't given here. A pair of members is compared in the methods that have both. The methods disagree on it if two put it in opposite orders, each by more than any stated margin, and it's otherwise too close to tell if one is within that margin. Signs are counted likewise. A percentage is null where the mean size is within the margin. Agreement between methods doesn't show that they're right.", "quantities": [{"quantity": "the relaxation volume with the Fermi level tied to the conduction band's edge, in Å³", "methods_and_checks": ["Plane-wave PAW DFT, from supercells' stresses, with each method on its own lattice. Against measurements, and as a share of their mean size, HSE06 missed the volumes of 12 dopants in Si, Ge, GaAs and diamond by 20% on average, the pressure shifts of 16 levels in Si, Ge, GaAs and InP by 19%, and the traceless dipoles of 6 defects in Si and diamond by 26%, with every clear sign right. Most of those levels' shifts are largely the band's own. No other host was checked, and so no oxide or nitride."], "members": [{"member": "C on a site of O", "HSE06": 15.5, "DD-r²SCAN": 15.2, "r²SCAN": 15.4}, {"member": "N on a site of O", "HSE06": 12.9, "r²SCAN": 12.6, "HSEsol": 12.5}], "agreement": {"margin": 0.7, "all methods": {"on_each_member's_sign": {"agree": 2, "disagree": 0}, "on_each_pair's_order": {"agree": 1, "disagree": 0}}, "r²SCAN against HSE06": {"on_each_member's_sign": {"agree": 2, "disagree": 0}, "on_each_pair's_order": {"agree": 1, "disagree": 0}, "mean_difference": -0.2, "mean_absolute_difference_as_percent_of_the_mean_size": 1.4, "mean_absolute_difference_in_changes_between_members_as_percent_of_their_mean_size": 7.7}}}]}